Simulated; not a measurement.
{"material": "P6/mmm SrAg₅(10-10) on R-3m CuRhO₂(01-12)", "family": "metals on semiconductors and insulators", "design": {"substrate": "CuRhO2", "film": "SrAg5", "fit": 1}, "method": "One abrupt interface between two stoichiometric slabs in vacuum, at 0 K, with the film strained to the substrate. Indices are on the axes of each space group's standard setting. Each crystal was relaxed beforehand in r²SCAN+rVV10 in VASP. The learned potential PET-MAD ranked its faces and endings, and with D3 chose the arrangement, and but for magnetic metals and some other magnets set the film's thinning and inner displacements and each slab's far face, which DFT holds as they are. r²SCAN+rVV10 in our DFT code (PAW, 480 eV, dipole correction) relaxed up to 6 Å on each side of the interface, and the same atoms of each slab alone, for up to three pairs of endings. The values are those of the pair with the highest work of separation less the cost of its two cuts, which is the potential's less what the bare slabs gain in DFT. Band edges are those of the unstrained bulk crystals in HSE06, plus any spin–orbit shift from r²SCAN in VASP, lined up by the atoms' potentials in each slab's middle, and followed to the interface along any field there.", "check_against_measurements": {"summary": "The barriers were compared with published measurements on 249 pairs, whatever face was measured and with a pair's two barriers related by its measured gap, and were 0.45 eV off for electrons and 0.53 for holes (root mean square), with the largest misses on wide gaps. Their differences between two substrates under one metal beat predicting none, though for electrons only narrowly without the gaps of over 5 eV, but those between two metals on one substrate didn't: they were 0.44 eV off against 0.38, though 70% of those measured at 0.2 eV or more had the right sign. The works were compared with those of 62 pairs, mostly from liquid drops on ceramics or glass and then raised by 28% (the median by which the solid metals' calculated surface energies exceed their liquids' measured surface tensions), and were 0.76 J/m² too high on average, most of all on nitrides, SiC and diamond, and their differences were worse than predicting none (1.04 against 0.54 J/m²). The dipole is unchecked. Where two metals' barriers were calculated to differ by 0.65 eV or more, the measured difference was typically a third of that, so a ranking of metals is the calculation's, and may not hold in real contacts. The 25 electron barriers that were calculated at 0.6 eV or less, with 1.5 eV or more for holes, were 0.5 eV too low on average. About a fifth of the library was added after this comparison: most of its magnets, ordered alloys and semimetals, every crystal of over 24 atoms, and those with Pr, Nd or a noble gas. Eleven electron barriers with those metals, seven of them Cr's, were then 0.77 eV off, or 0.43 without Cr on BN, which was 2.2 eV too low. Three more were stopped unfinished.", "properties": {"electron barrier": {"bar": "missed, with an error in a change of substrate of 0.63 eV, against a bar of 0.40 and 1.31 for predicting no change", "least_change_taken_as_resolved": "0.65 eV"}, "hole barrier": {"bar": "missed, with an error in a change of substrate of 0.80 eV, against a bar of 0.40 and 1.71 for predicting no change", "least_change_taken_as_resolved": "0.8 eV"}}, "failed": {"a barrier's change between two metals on one substrate": "an error of 0.44 eV, against a bar of 0.40 and 0.38 for predicting no change", "work of separation": "an error in a change of 1.04 J/m², against a bar of 0.45 and 0.54 for predicting no change"}}, "known_limit": "Against measurements of liquid metals on crystals with a gap, this method's works of separation did worse than predicting no change. They are those of ideal, clean faces, and can be many times the measured ones, above all on diamond, SiC and nitrides. Our DFT code often warns that a k-mesh, which is shifted off Γ, lacks the crystal's symmetry. For 107 bulk crystals with that warning, the HSE06 gaps were within 0.1 eV of VASP's. Its effect on the slabs is untested.", "warnings": ["Nothing tests how far the two crystals would react in time, or whether this interface could be grown. Other faces, endings or oxygen contents can give very different values."], "substrate": {"formula": "CuRhO2", "space_group": "R-3m", "lattice_lengths_A": [3.072, 3.072, 17.074], "face": "(01-12)", "cells_in_the_ending": 1, "outer_planes_before_relaxing": "O, CuRh at 0.5 Å, O at 1.1 Å, O at 2.5 Å", "on_the_relaxed_bare_face": "each element's outermost atom lies at a depth of 0.0 Å for O, 0.5 Å for Rh and 0.6 Å for Cu", "hse06_gap_eV": 2.29, "r2scan_rvv10_gap_without_spin_orbit_coupling_eV": 1.0, "spin_orbit_coupling_included": true, "bare_ionisation_energy_eV": 5.81, "bare_electron_affinity_eV": 3.52}, "film": {"formula": "SrAg5", "space_group": "P6/mmm", "lattice_lengths_A": [5.697, 5.697, 4.548], "face": "(10-10)", "cells_in_the_ending": 1, "outer_planes_before_relaxing": "SrAg, Ag at 1.6 Å, Ag₂ at 2.5 Å", "on_the_relaxed_bare_face": "each element's outermost atom lies at a depth of 0.0 Å for Ag and 0.1 Å for Sr", "note": "The lattice lengths are the unstrained crystal's, and the bare levels the strained film's.", "bare_work_function_eV": 3.07}, "fit": "2 cells of SrAg₅(10-10) on 3 of CuRhO₂(01-12), with [1-210] along [01-1-1], in 54.9 Å² and 144 atoms; the film is strained by +4.6% and +1.3% in the plane and −2.4% along its normal", "values": {"electron_barrier_eV": 1.28, "hole_barrier_eV": 1.01, "work_of_separation_J_per_m2": 2.16, "shortest_distance_across_A": 2.29, "interface_dipole_eV": -1.73}, "standard_errors": {}, "definitions": {"electron_barrier_eV": "The substrate's conduction edge less the Fermi level.", "hole_barrier_eV": "The Fermi level less the substrate's valence edge.", "work_of_separation_J_per_m2": "The energy to part the interface into two relaxed slabs, with the film still strained.", "shortest_distance_across_A": "The shortest distance between an atom of the substrate and one of the film.", "interface_dipole_eV": "How far joining raises the film's levels against the substrate's, from where a common vacuum level puts them."}, "search": ["the learned potential PET-MAD, with D3's dispersion, relaxed 32 placings of 2 pairs of endings, and has a work of separation of 2.28 J/m² for this one", "CuRhO₂ ends, before relaxing and in one cell of its face, in O, CuRh at 0.5 Å, O at 1.1 Å, O at 2.5 Å", "SrAg₅ ends, before relaxing and in one cell of its face, in SrAg, Ag at 1.6 Å, Ag₂ at 2.5 Å"], "other_endings": ["in the same DFT with SrAg₅ ending in Ag, Ag₂ at 0.8 Å, Ag at 1.6 Å, which ranks 0.66 J/m² behind: electron barrier 1.21 eV, hole barrier 1.08 eV, dipole −0.58 eV and work of separation 1.51 J/m², with a bare work function of 4.15 eV for SrAg₅ and Ag–O nearest across (its joined cell's furthest atom, of Cu, moved 0.33 Å)"], "bonding": "shortest distance across 2.29 Å (Sr–O, the film's atom first); contacts within 1.17 times their covalent radii and 0.7 Å of both atoms' shortest: Sr–O 7.3 per nm² at 2.29–2.61 Å, Ag–Rh 5.5 per nm² at 2.60–2.87 Å, Sr–Rh 3.6 per nm² at 2.99 Å, Ag–Cu 1.8 per nm² at 3.04 Å", "structure": {"cell_A": [[0.0, 5.961, 0.0], [-9.216, 0.0, 0.0], [0.0, 0.0, 50.4]], "symbols": "O Cu Rh O O Cu Rh O O Cu Rh O O Cu Rh O O Cu Rh O O Cu Rh O O Cu Rh O O Cu Rh O O Cu Rh O O Cu Rh O O Cu Rh O O Cu Rh O O Cu Rh O O Cu Rh O O Cu Rh O O Cu Rh O O Cu Rh O O Cu Rh O O Cu Rh O O Cu Rh O O Cu Rh O O Cu Rh O O Cu Rh O O Cu Rh O O Cu Rh O O Cu Rh O O Cu Rh O Ag Ag Ag Ag Sr Ag Ag Ag Ag Ag Sr Ag Ag Ag Ag Ag Sr Ag Ag Ag Ag Ag Sr Ag Ag Ag Ag Ag Sr Ag Ag Ag Ag Ag Sr Ag", "substrate_atoms": 108, "positions_from_the_learned_potential_A": [[-6.15, 1.34, 7.35], [-6.15, 5.63, 8.01], [-4.61, 2.52, 7.83], [-6.15, 3.83, 8.35], [-4.61, 2.16, 9.79], [-4.61, 0.38, 10.25], [-6.14, 3.39, 10.34], [-4.61, 4.62, 10.89], [-6.14, 2.96, 12.35], [-6.14, 1.21, 12.9], [-4.61, 4.19, 12.9], [-6.14, 5.43, 13.44], [-4.61, 3.75, 14.89], [-4.61, 2.0, 15.44], [-6.14, 4.98, 15.44], [-4.61, 0.26, 15.98], [-6.14, 4.54, 17.43], [-6.14, 2.8, 17.98], [-4.61, 5.78, 17.98], [-6.14, 1.05, 18.52], [-4.61, 5.33, 19.97], [-4.61, 3.59, 20.51], [-6.14, 0.61, 20.51], [-4.61, 1.84, 21.06], [-3.07, 0.16, 22.51], [-6.14, 4.38, 23.05], [-4.61, 1.4, 23.05], [-6.14, 2.63, 23.6], [-4.61, 0.94, 25.05], [-4.6, 5.15, 25.55], [-6.14, 2.18, 25.6], [-4.61, 3.42, 26.08], [-3.09, 1.68, 27.55], [-6.14, 5.84, 28.06], [-4.62, 2.85, 28.25], [-6.14, 4.2, 28.91], [-3.08, 1.34, 7.35], [-3.08, 5.63, 8.01], [-1.54, 2.52, 7.83], [-3.08, 3.83, 8.35], [-1.54, 2.16, 9.79], [-1.53, 0.38, 10.25], [-3.07, 3.39, 10.34], [-1.54, 4.62, 10.89], [-3.07, 2.96, 12.35], [-3.07, 1.21, 12.9], [-1.54, 4.19, 12.9], [-3.07, 5.43, 13.44], [-1.54, 3.75, 14.89], [-1.54, 2.0, 15.44], [-3.07, 4.98, 15.44], [-1.54, 0.26, 15.98], [-3.07, 4.54, 17.43], [-3.07, 2.8, 17.98], [-1.54, 5.78, 17.98], [-3.07, 1.05, 18.52], [-1.54, 5.33, 19.97], [-1.54, 3.59, 20.51], [-3.07, 0.61, 20.51], [-1.54, 1.84, 21.06], [-0.0, 0.16, 22.51], [-3.07, 4.38, 23.05], [-1.54, 1.4, 23.05], [-3.07, 2.63, 23.6], [-1.53, 0.95, 25.05], [-1.53, 5.16, 25.54], [-3.08, 2.19, 25.59], [-1.54, 3.42, 26.05], [-9.19, 1.68, 27.55], [-3.0, 5.82, 27.85], [-1.53, 2.87, 28.2], [-3.05, 4.14, 28.61], [-0.0, 1.34, 7.35], [-0.0, 5.63, 8.01], [-7.68, 2.52, 7.83], [-0.0, 3.83, 8.35], [-7.68, 2.16, 9.79], [-7.68, 0.38, 10.25], [-0.0, 3.39, 10.34], [-7.68, 4.62, 10.89], [-9.22, 2.96, 12.35], [-9.22, 1.21, 12.9], [-7.68, 4.19, 12.9], [-9.22, 5.43, 13.44], [-7.68, 3.75, 14.89], [-7.68, 2.0, 15.44], [-9.22, 4.98, 15.44], [-7.68, 0.26, 15.98], [-9.22, 4.54, 17.43], [-9.22, 2.8, 17.98], [-7.68, 5.78, 17.98], [-9.22, 1.05, 18.52], [-7.68, 5.33, 19.97], [-7.68, 3.59, 20.51], [-9.22, 0.61, 20.51], [-7.68, 1.84, 21.06], [-6.14, 0.16, 22.51], [-9.22, 4.38, 23.05], [-7.68, 1.4, 23.05], [-9.22, 2.63, 23.6], [-7.68, 0.94, 25.05], [-7.68, 5.15, 25.55], [-9.21, 2.19, 25.59], [-7.67, 3.42, 26.08], [-6.14, 1.65, 27.56], [-0.06, 5.82, 27.85], [-7.66, 2.85, 28.25], [-0.02, 4.14, 28.61], [-8.45, 4.63, 43.05], [-1.54, 0.08, 42.33], [-1.54, 3.22, 42.33], [-8.45, 1.65, 41.76], [-8.45, 4.63, 40.0], [-1.54, 1.65, 40.04], [-8.45, 1.65, 38.47], [-1.54, 3.14, 37.65], [-1.54, 0.16, 37.65], [-8.45, 4.63, 36.84], [-8.45, 1.65, 35.24], [-1.54, 4.63, 35.24], [-8.46, 4.62, 33.69], [-1.54, 0.16, 32.85], [-1.54, 3.12, 32.84], [-8.45, 1.68, 32.02], [-8.09, 4.67, 30.52], [-1.55, 1.6, 30.46], [-3.85, 4.63, 43.05], [-6.15, 0.08, 42.33], [-6.15, 3.22, 42.33], [-3.84, 1.65, 41.76], [-3.85, 4.63, 40.0], [-6.15, 1.65, 40.04], [-3.84, 1.65, 38.47], [-6.14, 3.14, 37.65], [-6.14, 0.16, 37.65], [-3.84, 4.63, 36.84], [-3.84, 1.65, 35.24], [-6.14, 4.63, 35.24], [-3.83, 4.61, 33.69], [-6.14, 0.22, 32.92], [-6.15, 3.08, 32.94], [-3.85, 1.69, 32.03], [-4.18, 4.67, 30.53], [-6.14, 1.71, 30.39]], "relaxed_positions_A": [[-6.15, 1.34, 7.35], [-6.15, 5.63, 8.01], [-4.61, 2.52, 7.83], [-6.15, 3.83, 8.35], [-4.61, 2.16, 9.79], [-4.61, 0.38, 10.25], [-6.14, 3.39, 10.34], [-4.61, 4.62, 10.89], [-6.14, 2.96, 12.35], [-6.14, 1.21, 12.9], [-4.61, 4.19, 12.9], [-6.14, 5.43, 13.44], [-4.61, 3.75, 14.89], [-4.61, 2.0, 15.44], [-6.14, 4.98, 15.44], [-4.61, 0.26, 15.98], [-6.14, 4.54, 17.43], [-6.14, 2.8, 17.98], [-4.61, 5.78, 17.98], [-6.14, 1.05, 18.52], [-4.61, 5.33, 19.97], [-4.61, 3.59, 20.51], [-6.14, 0.61, 20.51], [-4.61, 1.84, 21.06], [-3.07, 0.16, 22.51], [-6.14, 4.38, 23.05], [-4.61, 1.4, 23.05], [-6.14, 2.63, 23.6], [-4.61, 0.93, 25.05], [-4.61, 5.14, 25.59], [-6.14, 2.17, 25.6], [-4.61, 3.41, 26.13], [-3.09, 1.63, 27.54], [-6.14, 5.81, 28.03], [-4.62, 2.81, 28.23], [-6.14, 4.17, 28.86], [-3.08, 1.34, 7.35], [-3.08, 5.63, 8.01], [-1.54, 2.52, 7.83], [-3.08, 3.83, 8.35], [-1.54, 2.16, 9.79], [-1.53, 0.38, 10.25], [-3.07, 3.39, 10.34], [-1.54, 4.62, 10.89], [-3.07, 2.96, 12.35], [-3.07, 1.21, 12.9], [-1.54, 4.19, 12.9], [-3.07, 5.43, 13.44], [-1.54, 3.75, 14.89], [-1.54, 2.0, 15.44], [-3.07, 4.98, 15.44], [-1.54, 0.26, 15.98], [-3.07, 4.54, 17.43], [-3.07, 2.8, 17.98], [-1.54, 5.78, 17.98], [-3.07, 1.05, 18.52], [-1.54, 5.33, 19.97], [-1.54, 3.59, 20.51], [-3.07, 0.61, 20.51], [-1.54, 1.84, 21.06], [0.0, 0.16, 22.51], [-3.07, 4.38, 23.05], [-1.54, 1.4, 23.05], [-3.07, 2.63, 23.6], [-1.54, 0.94, 25.04], [-1.54, 5.15, 25.58], [-3.08, 2.18, 25.59], [-1.54, 3.4, 26.1], [-9.2, 1.63, 27.54], [-3.01, 5.78, 27.8], [-1.54, 2.84, 28.17], [-3.04, 4.11, 28.58], [-0.0, 1.34, 7.35], [-0.0, 5.63, 8.01], [-7.68, 2.52, 7.83], [-0.0, 3.83, 8.35], [-7.68, 2.16, 9.79], [-7.68, 0.38, 10.25], [-0.0, 3.39, 10.34], [-7.68, 4.62, 10.89], [-9.22, 2.96, 12.35], [-9.22, 1.21, 12.9], [-7.68, 4.19, 12.9], [-9.22, 5.43, 13.44], [-7.68, 3.75, 14.89], [-7.68, 2.0, 15.44], [-9.22, 4.98, 15.44], [-7.68, 0.26, 15.98], [-9.22, 4.54, 17.43], [-9.22, 2.8, 17.98], [-7.68, 5.78, 17.98], [-9.22, 1.05, 18.52], [-7.68, 5.33, 19.97], [-7.68, 3.59, 20.51], [-9.22, 0.61, 20.51], [-7.68, 1.84, 21.06], [-6.14, 0.16, 22.51], [-9.22, 4.38, 23.05], [-7.68, 1.4, 23.05], [-9.22, 2.63, 23.6], [-7.67, 0.93, 25.05], [-7.68, 5.14, 25.59], [-9.21, 2.18, 25.59], [-7.68, 3.41, 26.13], [-6.14, 1.62, 27.56], [-0.06, 5.78, 27.8], [-7.67, 2.81, 28.23], [-0.03, 4.11, 28.58], [-8.46, 4.67, 43.06], [-1.54, 0.12, 42.34], [-1.54, 3.26, 42.34], [-8.45, 1.69, 41.78], [-8.46, 4.67, 40.01], [-1.54, 1.69, 40.05], [-8.45, 1.69, 38.48], [-1.54, 3.18, 37.66], [-1.54, 0.2, 37.66], [-8.45, 4.67, 36.85], [-8.45, 1.69, 35.26], [-1.54, 4.67, 35.26], [-8.45, 4.65, 33.67], [-1.54, 0.18, 32.86], [-1.54, 3.17, 32.84], [-8.45, 1.73, 32.02], [-8.12, 4.74, 30.47], [-1.54, 1.61, 30.47], [-3.85, 4.67, 43.06], [-6.15, 0.12, 42.34], [-6.15, 3.26, 42.34], [-3.85, 1.69, 41.78], [-3.85, 4.67, 40.01], [-6.15, 1.69, 40.05], [-3.84, 1.69, 38.48], [-6.15, 3.18, 37.66], [-6.15, 0.2, 37.66], [-3.84, 4.67, 36.85], [-3.84, 1.69, 35.26], [-6.15, 4.67, 35.26], [-3.84, 4.65, 33.67], [-6.15, 0.25, 32.9], [-6.15, 3.14, 32.91], [-3.84, 1.73, 32.02], [-4.17, 4.74, 30.47], [-6.15, 1.74, 30.41]], "largest_force_eV_per_A": 0.024}, "run_times": ["structure search with the learned potential PET-MAD and D3 (144 atoms): 245 s on 16 vCPUs (AMD EPYC).", "r²SCAN+rVV10 potentials and edges of a bulk crystal in our DFT code (4 atoms): 7 s on 16 vCPUs (AMD EPYC).", "HSE06 band edges of a bulk crystal in our DFT code (4 atoms): 7 s on 16 vCPUs (AMD EPYC).", "r²SCAN+rVV10 relaxation of a slab in our DFT code, 5 runs (36 to 144 atoms): 85 to 942 s each on 16 vCPUs (AMD EPYC, Intel Xeon).", "r²SCAN+rVV10 single point of a slab in our DFT code, 2 runs (144 atoms): 198 to 411 s each on 60 vCPUs (Intel Xeon).", "r²SCAN+rVV10 single point of a slab in our DFT code, 3 runs (36 to 108 atoms): 72 to 290 s each on 16 vCPUs (Intel Xeon)."]}